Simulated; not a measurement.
{"formula": "FrNaHgTe2", "space_group": "Cmme", "property": "orbital make-up of the electronic states", "method": {"name": "r²SCAN+rVV10, with Löwdin's projections of the states", "program": "our DFT code", "known_error": "In our tests on 61 crystals, our DFT code and VASP agreed within 0.05 eV on a centre and 1 point on a share nine times in ten, but another choice of orbitals often changes a share by 10 to 60% of itself, and typically moves a centre by 0.1 eV, or by 0.3 for an early metal's d and 0.7 for a metal's p."}, "notes": ["Our DFT code projects the states on free atoms' orbitals, made orthogonal by Löwdin's method, and our own script averages over energy, so counts and shares are approximate.", "A shell's centre is the mean energy of the middle 80% of its filled states, over all its element's atoms, and its marks are the means around their 10% and 90% points. Its count includes its share of the bonds, so a formally empty shell has one too.", "Energies are from the valence-band top, and states are counted down to −17 eV. A shell may have gaps between its marks, so its centre is a mean and needn't be a level. Weight in a distant band can pull a mark far out, and the centre too.", "The shares of the highest filled and the lowest empty state are means over any states that are degenerate with them. Those within 0.3 eV can differ, since a flatter band nearby can outweigh that state.", "These states are calculated without spin–orbit coupling, which would split Hg 5d and Te 5p.", "The remaining notes are on the crystal's structure and ground state.", "Nearly all the compounds of Fr from which the hull is built are copies of like elements' compounds, so a missing competing phase is likelier than usual.", "The gap in r²SCAN+rVV10 is typically 20 to 30% too narrow, by our tests.", "With spin–orbit coupling a gap in r²SCAN+rVV10 is usually too narrow, so it needn't be nearer the real one than the gap without."], "caution": "Some of these results are doubtful; see the notes after them.", "values": {"filled_shells": {"Hg 5d": {"electrons_per_atom": 9.9, "centre_eV": -6.62, "lower_mark_eV": -7.0, "upper_mark_eV": -6.4}, "Te 5s": {"electrons_per_atom": 1.9, "centre_eV": -9.91, "lower_mark_eV": -10.6, "upper_mark_eV": -7.0}, "Te 5p": {"electrons_per_atom": 5.0, "centre_eV": -0.98, "lower_mark_eV": -3.1, "upper_mark_eV": -0.2}}, "shares_within_0.3_eV_of_the_valence_band_top_percent": {"Te 5p": 95, "Hg 5d": 1, "the rest": 3}, "shares_within_0.3_eV_of_the_conduction_band_bottom_percent": {"Te 5p": 38, "Te 5s": 7, "Hg 5d": 3, "the rest": 52}, "shares_of_the_highest_filled_state_percent": {"Te 5p": 96, "Hg 5d": 2, "Te 5s": 1, "the rest": 2}, "shares_of_the_lowest_empty_state_percent": {"Te 5p": 34, "Te 5s": 17, "Hg 5d": 4, "the rest": 45}}, "structure": {"cell": {"a": 7.027, "b": 16.18, "c": 6.942}, "sites": [["Fr", "4g", 0, 0.25, 0.2658], ["Na", "4a", 0.25, 0, 0], ["Hg", "4d", 0, 0, 0.5], ["Te", "8m", 0, 0.1195, 0.7571]], "relaxed_in": "r²SCAN+rVV10", "starting_structure": "a guess, made by putting other elements into another crystal's structure, with its cell estimated from like compounds, by learned potentials and a fit to DFT's volumes"}, "ground_state": {"method": "r²SCAN+rVV10", "program": "our DFT code", "energy_above_hull_meV_per_atom": 0, "magnetic_order": "none"}, "notes_on_the_results": {"notes": ["The rest of the states lies in shells that aren't named, such as most elements' outer s, or in no orbital, as between the atoms. At the conduction-band bottom it is so large that the named shells are a poor description. Most metals' empty p shells aren't projected on, so their neighbours' counts and shares take in part of that weight."]}, "run_times": {"this_property": ["Our DFT code, r²SCAN+rVV10 single point with density of states (10 atoms, 4×4×4 k-mesh, 648-point k-mesh for the density of states): 19 s on 16 vCPUs (AMD EPYC)."]}}